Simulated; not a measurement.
{"reaction": "GaF3 + SiH2Cl2 → Ga(SiHCl2)F2 + HF", "what": "Silylation in the gas: the SiHCl2 of SiH2Cl2 takes the place of F on Ga, and that leaves with its H.", "about": "One reaction of two uncharged molecules in the gas. The first is a precursor for atomic layer or chemical vapour deposition, a fragment of one or the product of its earlier exchanges, and the other a co-reactant, etchant, by-product or radical that it may meet. Such reactions run where doses overlap, and are only analogues of those on a surface. The reaction was listed by rule, so the same pair may react faster in another way, and its molecules may never have been made. Each is taken as a monomer, though some, such as BH3 and many of Al's, dimerise. Formulas show which atoms are joined, and no multiple bonds.", "method": {"program": "PySCF 2.15.1, in Gaussian basis sets with density fitting. Elements beyond Kr have scalar-relativistic core potentials, and lighter ones no relativity.", "search": "The learned potential OrbMol-v2 searched each molecule's shapes, conformers and spins. It sought the path from random guesses with the bonds half made, and by drawing the free molecules together, and followed each saddle down on both sides. Isomers of one complex are taken to interconvert freely.", "structures": "The lowest few forms of each molecule and the lowest path's saddles were relaxed in ωB97X-D3(BJ), in def2-TZVP with def2-SVP on C and H. So were that path's intermediates, and the reactants' complex and the deepest one where the potential binds them by over 34 kJ/mol, in one whole spin. That functional also gave the harmonic vibrations (by finite differences), the dipoles, the Mayer bond orders and the Hirshfeld charges, whose free atoms are spherical, spin-restricted Hartree–Fock ones.", "energies": "Single points on those structures in def2-TZVPD, with no counterpoise correction. ωB97M-V is the main method, and each molecule has the spin that is lowest in it. Open shells are unrestricted, and so is a singlet saddle, pair's complex or molecule with a partly filled d shell, where ωB97X-D3(BJ) finds that lower. Those states were tested for stability only in that functional, from which the others start. The d⁰ molecules of Cr, Ru and Os were tested too, unless a doubt says otherwise, but are taken as open shells only where all four functionals prefer that by 8 kJ/mol or more, since exact exchange favours it. Other singlet molecules are restricted and untested. r²SCAN has no exact exchange, and usually puts barriers too low. Spin–orbit coupling is left out, but for the levels of free O, OH and halogen atoms, which are from separate first-order PBE0 runs in our DFT code.", "CCSD(T)": "On restricted Hartree–Fock orbitals with a frozen core, in def2-TZVPP, plus MP2's change on going to def2-QZVPP. It isn't extrapolated to a complete basis. Transition metals' outer s and p shells, and the d shells of Ga to Br and In to I, are correlated in these valence bases with no counterpoise correction, which overbinds their saddles and complexes (by up to 26 kJ/mol, or 39%, in a few tests in MP2).", "thermal_terms": "Ideal gases at 1 bar, of rigid rotors with unscaled harmonic vibrations, each in one conformer. The entropy of modes under about 100 cm⁻¹ is damped by Grimme's formula. All the methods share these terms.", "rates": "Transition-state theory from the free reactants over each saddle, with Eckart's tunnelling. That is in series with their meeting, as hard spheres 5 Å across, and with the products' parting, by detailed balance with such a meeting (or for a single product, with its falling apart at kT/h). They're forward rates, in the limit of high pressure, with any complex in a steady state. An error of 10 kJ/mol changes one eightfold at 300 °C. The shared entropies' error can be tenfold too, and isn't in the spread."}, "known_errors": ["Against measurements on small molecules, ωB97M-V missed three of our five marks. Its reaction enthalpies are off by 7 kJ/mol on average (8%) in 27 cases with no transition metal, which passed, and by 20 (24%) in 14 with one, which missed. Its 16 rates of abstraction are off threefold on average, which passed. Its 12 other rates are off twentyfold, and their changes between like cases by 106%, which missed. The worst are its only two of transition metals: Ti(NMe2)4 with NH3 is ten million times too slow, for no known reason, and Fe(CO)4 with H2, which changes spin, 20,000 times too fast. Its 20 activation energies are off by 7 kJ/mol (42%), which missed. In that order CCSD(T), which lacks that Ti case, is off by 6%, 16%, elevenfold, eightfold and 21%. Four more cases have no calculated rate. Nearly all the rates are of silanes and germanes, and none is of Mo, W, Ru, Rh or Ir, nor of an exchange between centres, a silylation, an addition to an oxo or a transfer of O.", "In 47 random cases with a rate, most of them small, a separate search from other random starts gave one over ten times higher in 1 (2%), by 300,000 times, and over ten times lower in 2.", "DFT refines only the potential's lowest saddle for a stage, unless that fails. "], "molecules": {"GaF3": {"spin": "singlet", "reacting_bonds": ["Ga–F 1.73 Å, order 1.06"], "charges_e": ["Ga +0.83"], "dipole_D": 0.02, "symmetry_number": 6}, "SiH2Cl2": {"spin": "singlet", "reacting_bonds": ["H–Si 1.47 Å, order 0.94"], "dipole_D": 1.23, "symmetry_number": 2}, "Ga(SiHCl2)F2": {"spin": "singlet", "reacting_bonds": ["Ga–Si 2.37 Å, order 0.89"], "charges_e": ["Ga +0.57"], "dipole_D": 2.75, "symmetry_number": 1}, "HF": {"spin": "singlet", "reacting_bonds": ["H–F 0.93 Å, order 0.97"], "dipole_D": 1.9, "symmetry_number": 1}}, "reaction_enthalpy_at_298_K_kJ_mol": {"ωB97M-V": 46.1, "PW6B95-D3(BJ)": 41.3, "PBE0-D3(BJ)": 33.6, "r²SCAN-D4": 46.6, "CCSD(T)": 48.1, "range": "14.5 kJ/mol, 34% of their mean size", "signs": "agree"}, "of_which_zero_point_kJ_mol": -0.9, "reaction_entropy_at_298_K_J_mol_K": -4.1, "ωB97M-V_reaction_free_energy_at_1_bar_kJ_mol": {"100 °C": 48.4, "200 °C": 49.8, "300 °C": 51.1, "400 °C": 52.5}, "paths": [{"whole_spin": "singlet", "tries": 192, "path": "The lowest found. A lower one may exist.", "stages": [{"saddle_between": "the reactants' complex and the products' complex, by descents in DFT", "imaginary_mode_cm-1": "1242i", "enthalpy_over_the_free_reactants_at_298_K_kJ_mol": {"ωB97M-V": 137.1, "PW6B95-D3(BJ)": 130.6, "PBE0-D3(BJ)": 114.4, "r²SCAN-D4": 109.7, "CCSD(T)": 141.3, "range": "31.6 kJ/mol, 25% of their mean size", "signs": "agree"}, "of_which_zero_point_kJ_mol": -5.1, "entropy_at_298_K_J_mol_K": -147.6, "parting": ["Ga–F 1.92 Å, order 0.57", "H–Si 1.87 Å, order 0.39"], "forming": ["Ga–Si 2.62 Å, order 0.49", "H–F 1.21 Å, order 0.38"], "other_bonds_between_the_two": ["Ga–H 1.80 Å, order 0.17"], "charge_on_the_first_reactants_atoms_e": -0.13, "structure_Å": "Ga 0.00 0.00 0.00; F -1.37 -0.60 0.88; F 0.15 1.92 0.08; F 1.54 -0.81 0.06; Cl -2.43 1.35 -2.88; Si -0.64 0.46 -2.49; H -0.78 -1.00 -2.70; H -0.17 1.49 -1.00; Cl 0.80 1.16 -3.74"}], "lowest_complexes_found": [{"what": "the reactants' complex", "enthalpy_over_the_free_reactants_at_298_K_kJ_mol": {"ωB97M-V": -56.2, "PW6B95-D3(BJ)": -54.5, "PBE0-D3(BJ)": -54.2, "r²SCAN-D4": -59.5, "range": "5.3 kJ/mol, 9% of their mean size", "signs": "agree"}, "entropy_at_298_K_J_mol_K": -145.8, "parting": ["Ga–F 1.77 Å, order 0.87", "H–Si 1.46 Å, order 0.95"], "forming": ["Ga–Si 3.38 Å, order 0.00", "H–F 2.58 Å, order 0.00"], "other_bonds_between_the_two": ["Ga–Cl 2.42 Å, order 0.41"], "charge_on_the_first_reactants_atoms_e": -0.23}]}], "rates": {"°C": [100, 200, 300, 400], "log10_rate_constant_cm3_per_molecule_and_s": {"ωB97M-V": [-32.9, -29.0, -26.4, -24.5], "PW6B95-D3(BJ)": [-32.0, -28.3, -25.8, -24.0], "PBE0-D3(BJ)": [-29.8, -26.5, -24.3, -22.7], "r²SCAN-D4": [-29.1, -26.0, -23.9, -22.4], "CCSD(T)": [-33.5, -29.5, -26.7, -24.8], "range": [4.4, 3.5, 2.8, 2.4]}, "ωB97M-V_log10_chance_per_collision": [-23.4, -19.5, -16.9, -15.1], "ωB97M-V_limited_at_300_°C_by": "a saddle", "ωB97M-V_tunnelling_factor_at_the_highest_saddle": [3.2, 2.0, 1.6, 1.4]}, "run_times": ["search over shapes, conformers and spins, with the learned potential OrbMol-v2, 4 runs (2 to 7 atoms): 12 to 19 s each on 4 vCPUs (AMD EPYC, Intel Xeon).", "ωB97X-D3(BJ) relaxations and vibrations, and single points in four functionals, in PySCF, 3 runs (2 to 5 atoms): 10 to 86 s each on 4 vCPUs (AMD EPYC, Intel Xeon).", "ωB97X-D3(BJ) relaxations and vibrations, and single points in four functionals, in PySCF (7 atoms): 384 s on 8 vCPUs (AMD EPYC).", "search for a reaction's path, with the learned potential OrbMol-v2, 2 runs (9 atoms): 197 to 330 s each on 16 vCPUs (AMD EPYC).", "ωB97X-D3(BJ) saddle search and vibrations, and single points in four functionals, in PySCF (9 atoms): 950 s on 8 vCPUs (AMD EPYC).", "ωB97X-D3(BJ) relaxation of a complex, its vibrations, and single points in four functionals, in PySCF (9 atoms): 438 s on 8 vCPUs (AMD EPYC).", "CCSD(T) in a triple-zeta basis, and MP2 in that and a quadruple-zeta one, in PySCF (9 atoms): 2,265 s on 16 vCPUs (AMD EPYC).", "CCSD(T) in a triple-zeta basis, and MP2 in that and a quadruple-zeta one, in PySCF, 3 runs (2 to 5 atoms): 4 to 91 s each on 4 vCPUs (AMD EPYC, Intel Xeon).", "CCSD(T) in a triple-zeta basis, and MP2 in that and a quadruple-zeta one, in PySCF (7 atoms): 455 s on 8 vCPUs (AMD EPYC)."]}